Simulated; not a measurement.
{"material": "I4₁/amd TbVO₄(100) on P-3m1 HfS₂(0001)", "family": "junctions of semiconductors and insulators", "design": {"substrate": "HfS2", "film": "TbVO4", "fit": 1}, "method": "One abrupt interface between two stoichiometric slabs in vacuum, at 0 K, with the film strained to the substrate. Indices are on the axes of each space group's standard setting. Each crystal was relaxed beforehand in r²SCAN+rVV10 in VASP. The learned potential PET-MAD ranked its faces and endings, and with D3 chose the arrangement, and but for magnetic metals and some other magnets set the film's thinning and inner displacements and each slab's far face, which DFT holds as they are. r²SCAN+rVV10 in our DFT code (PAW, 480 eV, dipole correction) relaxed up to 6 Å on each side of the interface, and the same atoms of each slab alone, for up to three pairs of endings. The values are those of the pair with the highest work of separation less the cost of its two cuts, which is the potential's less what the bare slabs gain in DFT. Band edges are those of the unstrained bulk crystals in HSE06, plus any spin–orbit shift from r²SCAN in VASP, lined up by the atoms' potentials in each slab's middle, and followed to the interface along any field there.", "check_against_measurements": {"summary": "The valence offsets were compared with published measurements on 103 pairs, whatever face was measured, and the conduction offsets on 40, many of them derived from measured gaps. They were 0.91 and 0.93 eV off (root mean square). Half of the valence offsets were within 0.38 eV, but 19 missed by over 1 eV, and the worst by 3.9 eV. Sorted afterwards, those with a face that is said to be made neutral by a partly filled plane, or with a warning of a field, did no better than predicting no change, and those with a gap of over 6 eV were about 1.2 eV off. The work and the dipole are unchecked. About a fifth of the library was added after this comparison: most of its magnets, ordered alloys and semimetals, every crystal of over 24 atoms, and those with Pr, Nd or a noble gas.", "properties": {"valence offset": {"bar": "missed, with a mean error in a change of 0.92 eV, against a bar of 0.35 and 1.76 for predicting no change", "least_change_taken_as_resolved": "0.95 eV"}, "conduction offset": {"bar": "missed, with a mean error in a change of 0.70 eV, against a bar of 0.35 and 1.42 for predicting no change", "least_change_taken_as_resolved": "0.95 eV"}}}, "known_limit": "Where our DFT code holds a lanthanide's 4f shell in the core, it uses pslibrary's PAW files with an added f projector. That projector was set by agreement with VASP, so a repeat in VASP isn't wholly independent.", "warnings": ["The 4f electrons of Tb are held in the core, as for a trivalent atom, by pslibrary's PAW files with an added f projector that was set by agreement with VASP.", "Nothing tests how far the two crystals would react in time, or whether this interface could be grown. Other faces, endings or oxygen contents can give very different values."], "substrate": {"formula": "HfS2", "space_group": "P-3m1", "lattice_lengths_A": [3.63, 3.63, 5.885], "face": "(0001)", "cells_in_the_ending": 1, "outer_planes_before_relaxing": "S, Hf at 1.4 Å, S at 2.9 Å", "on_the_relaxed_bare_face": "each element's outermost atom lies at a depth of 0.0 Å for S and 1.4 Å for Hf", "hse06_gap_eV": 1.85, "r2scan_rvv10_gap_without_spin_orbit_coupling_eV": 1.33, "spin_orbit_coupling_included": true, "bare_ionisation_energy_eV": 6.81, "bare_electron_affinity_eV": 4.96}, "film": {"formula": "TbVO4", "space_group": "I4_1/amd", "lattice_lengths_A": [7.128, 7.128, 6.293], "face": "(100)", "cells_in_the_ending": 1, "outer_planes_before_relaxing": "O₂, Tb₂V₂O₄ at 1.3 Å, O₂ at 2.6 Å", "on_the_relaxed_bare_face": "each element's outermost atom lies at a depth of 0.0 Å for O, 1.2 Å for V and 1.3 Å for Tb", "note": "The lattice lengths are the unstrained crystal's, and the bare levels the strained film's.", "hse06_gap_eV": 4.46, "r2scan_rvv10_gap_without_spin_orbit_coupling_eV": 3.3, "spin_orbit_coupling_included": true, "bare_ionisation_energy_eV": 8.64, "bare_electron_affinity_eV": 4.18}, "fit": "1 cell of TbVO₄(100) on 4 of HfS₂(0001), with [001] along [1-100], in 45.6 Å² and 120 atoms; the film is strained by +1.8% and −0.1% in the plane and −0.1% along its normal", "values": {"valence_offset_eV": -1.53, "conduction_offset_eV": 1.08, "work_of_separation_J_per_m2": 0.34, "shortest_distance_across_A": 2.91, "interface_dipole_eV": 0.3, "alignment": "straddling (type I), with the lower conduction edge in HfS₂ and the higher valence edge in HfS₂"}, "standard_errors": {}, "definitions": {"valence_offset_eV": "The film's valence edge less the substrate's.", "conduction_offset_eV": "The film's conduction edge less the substrate's.", "work_of_separation_J_per_m2": "The energy to part the interface into two relaxed slabs, with the film still strained.", "shortest_distance_across_A": "The shortest distance between an atom of the substrate and one of the film.", "interface_dipole_eV": "How far joining raises the film's levels against the substrate's, from where a common vacuum level puts them."}, "search": ["the learned potential PET-MAD, with D3's dispersion, relaxed 32 placings, and has a work of separation of 0.38 J/m² for this one", "HfS₂ ends, before relaxing and in one cell of its face, in S, Hf at 1.4 Å, S at 2.9 Å", "TbVO₄ ends, before relaxing and in one cell of its face, in O₂, Tb₂V₂O₄ at 1.3 Å, O₂ at 2.6 Å", "the potential has no spin, and was given Y in place of Tb"], "other_endings": [], "bonding": "shortest distance across 2.91 Å (O–S, the film's atom first); contacts within 1.17 times their covalent radii and 0.7 Å of both atoms' shortest: Tb–S 2.2 per nm² at 3.44 Å", "structure": {"cell_A": [[0.0, 6.287, 0.0], [-7.26, 0.0, 0.0], [0.0, 0.0, 56.0]], "symbols": "S Hf S S Hf S S Hf S S Hf S S Hf S S Hf S S Hf S S Hf S S Hf S S Hf S S Hf S S Hf S S Hf S S Hf S S Hf S S Hf S O O Tb Tb V V O O O O O O O O Tb Tb V V O O O O O O O O Tb Tb V V O O O O O O O O Tb Tb V V O O O O O O O O Tb Tb V V O O O O O O O O Tb Tb V V O O O O O O", "substrate_atoms": 48, "positions_from_the_learned_potential_A": [[-1.82, 1.04, 6.55], [-3.64, 6.27, 7.99], [-3.63, 2.09, 9.42], [-1.81, 1.05, 12.43], [-3.63, 6.29, 13.87], [-3.63, 2.1, 15.3], [-1.81, 1.05, 18.32], [-3.63, 6.29, 19.75], [-3.63, 2.1, 21.19], [-1.81, 1.08, 24.18], [-3.62, 6.28, 25.59], [-3.62, 2.07, 27.11], [-3.63, 4.18, 6.55], [-5.45, 3.13, 7.99], [-5.45, 5.23, 9.42], [-3.63, 4.19, 12.43], [-5.44, 3.14, 13.87], [-5.44, 5.24, 15.3], [-3.63, 4.19, 18.32], [-5.44, 3.14, 19.75], [-5.44, 5.24, 21.19], [-3.62, 4.16, 24.21], [-5.44, 3.15, 25.66], [-5.44, 5.26, 27.01], [-5.45, 1.04, 6.55], [-0.01, 6.27, 7.99], [-0.0, 2.09, 9.42], [-5.44, 1.05, 12.43], [0.0, 0.0, 13.87], [-7.26, 2.1, 15.3], [-5.44, 1.05, 18.32], [0.0, 0.0, 19.75], [-7.26, 2.1, 21.19], [-5.43, 1.08, 24.18], [-7.25, 6.27, 25.58], [-7.25, 2.07, 27.11], [-0.0, 4.18, 6.55], [-1.82, 3.13, 7.99], [-1.82, 5.23, 9.42], [-0.0, 4.19, 12.43], [-1.81, 3.14, 13.87], [-1.81, 5.24, 15.3], [-0.0, 4.19, 18.32], [-1.81, 3.14, 19.75], [-1.81, 5.24, 21.19], [-7.25, 4.15, 24.2], [-1.81, 3.15, 25.66], [-1.8, 5.26, 27.01], [-3.61, 1.29, 49.45], [-7.24, 2.04, 49.45], [-7.24, 3.96, 48.13], [-3.61, 5.65, 48.13], [-3.61, 2.46, 48.27], [-7.24, 0.87, 48.26], [-4.92, 3.59, 48.31], [-5.92, 6.03, 48.31], [-2.29, 3.59, 48.32], [-1.3, 6.03, 48.32], [-7.24, 1.95, 46.89], [-3.6, 1.38, 46.89], [-7.24, 4.49, 45.97], [-3.61, 5.13, 45.96], [-3.61, 0.88, 44.68], [-7.24, 2.45, 44.68], [-7.24, 5.61, 44.66], [-3.61, 4.01, 44.66], [-1.3, 0.4, 44.65], [-2.29, 2.93, 44.65], [-5.92, 0.4, 44.66], [-4.93, 2.93, 44.66], [-3.61, 5.11, 43.36], [-7.23, 4.5, 43.36], [-3.62, 1.36, 42.43], [-7.23, 1.97, 42.43], [-7.24, 4.01, 41.12], [-3.61, 5.6, 41.12], [-3.6, 2.46, 41.12], [-7.25, 0.87, 41.12], [-4.93, 3.53, 41.11], [-5.92, 6.09, 41.11], [-2.29, 3.56, 41.12], [-1.3, 6.06, 41.12], [-7.24, 1.97, 39.8], [-3.6, 1.36, 39.8], [-7.25, 4.51, 38.87], [-3.6, 5.11, 38.87], [-3.61, 0.87, 37.56], [-7.24, 2.46, 37.56], [-7.23, 5.61, 37.56], [-3.62, 4.01, 37.56], [-1.3, 0.39, 37.55], [-2.29, 2.94, 37.56], [-5.92, 0.42, 37.56], [-4.93, 2.92, 37.56], [-3.61, 5.11, 36.24], [-7.23, 4.5, 36.24], [-3.62, 1.36, 35.31], [-7.23, 1.97, 35.31], [-7.24, 4.02, 34.0], [-3.61, 5.61, 34.01], [-3.61, 2.47, 34.01], [-7.24, 0.87, 34.01], [-4.93, 3.54, 34.02], [-5.92, 6.07, 34.02], [-2.29, 3.54, 34.02], [-1.3, 6.08, 34.02], [-7.24, 1.98, 32.7], [-3.61, 1.36, 32.7], [-7.24, 4.52, 31.8], [-3.61, 5.1, 31.81], [-3.62, 0.84, 30.52], [-7.25, 2.49, 30.51], [-7.24, 5.6, 30.44], [-3.61, 4.01, 30.46], [-1.3, 0.43, 30.37], [-2.29, 2.89, 30.4], [-5.92, 0.44, 30.36], [-4.93, 2.89, 30.4], [-3.61, 5.17, 29.27], [-7.25, 4.44, 29.25]], "relaxed_positions_A": [[-1.82, 1.04, 6.55], [-3.64, 6.27, 7.99], [-3.63, 2.09, 9.42], [-1.81, 1.05, 12.43], [-3.63, 6.29, 13.87], [-3.63, 2.1, 15.3], [-1.81, 1.05, 18.32], [-3.63, 6.29, 19.75], [-3.63, 2.1, 21.19], [-1.81, 1.06, 24.17], [-3.62, 6.26, 25.58], [-3.62, 2.06, 27.1], [-3.63, 4.18, 6.55], [-5.45, 3.13, 7.99], [-5.45, 5.23, 9.42], [-3.63, 4.19, 12.43], [-5.44, 3.14, 13.87], [-5.44, 5.24, 15.3], [-3.63, 4.19, 18.32], [-5.44, 3.14, 19.75], [-5.44, 5.24, 21.19], [-3.62, 4.15, 24.19], [-5.44, 3.14, 25.65], [-5.44, 5.24, 27.0], [-5.45, 1.04, 6.55], [-0.01, 6.27, 7.99], [-0.0, 2.09, 9.42], [-5.44, 1.05, 12.43], [0.0, 0.0, 13.87], [-7.26, 2.1, 15.3], [-5.44, 1.05, 18.32], [0.0, 0.0, 19.75], [-7.26, 2.1, 21.19], [-5.43, 1.06, 24.17], [-7.25, 6.26, 25.57], [-7.25, 2.06, 27.1], [-0.0, 4.18, 6.55], [-1.82, 3.13, 7.99], [-1.82, 5.23, 9.42], [0.0, 4.19, 12.43], [-1.81, 3.14, 13.87], [-1.81, 5.24, 15.3], [0.0, 4.19, 18.32], [-1.81, 3.14, 19.75], [-1.81, 5.24, 21.19], [-7.25, 4.14, 24.18], [-1.81, 3.14, 25.65], [-1.8, 5.24, 27.0], [-3.62, 1.29, 49.48], [-7.24, 2.04, 49.48], [-7.24, 3.97, 48.16], [-3.61, 5.65, 48.16], [-3.61, 2.46, 48.29], [-7.24, 0.88, 48.29], [-4.93, 3.59, 48.34], [-5.93, 6.03, 48.34], [-2.3, 3.59, 48.35], [-1.3, 6.03, 48.35], [-7.24, 1.95, 46.92], [-3.61, 1.38, 46.92], [-7.25, 4.5, 45.99], [-3.61, 5.13, 45.99], [-3.61, 0.88, 44.71], [-7.24, 2.46, 44.71], [-7.24, 5.61, 44.69], [-3.61, 4.01, 44.69], [-1.3, 0.4, 44.68], [-2.29, 2.94, 44.68], [-5.92, 0.4, 44.69], [-4.93, 2.94, 44.69], [-3.61, 5.12, 43.39], [-7.24, 4.51, 43.39], [-3.62, 1.37, 42.46], [-7.23, 1.97, 42.46], [-7.24, 4.02, 41.15], [-3.61, 5.61, 41.15], [-3.6, 2.47, 41.14], [-7.25, 0.87, 41.15], [-4.93, 3.54, 41.14], [-5.92, 6.09, 41.14], [-2.29, 3.56, 41.15], [-1.31, 6.06, 41.15], [-7.24, 1.97, 39.83], [-3.61, 1.36, 39.83], [-7.25, 4.51, 38.9], [-3.6, 5.12, 38.9], [-3.61, 0.87, 37.59], [-7.24, 2.46, 37.59], [-7.23, 5.61, 37.58], [-3.62, 4.02, 37.59], [-1.3, 0.39, 37.58], [-2.29, 2.95, 37.58], [-5.92, 0.42, 37.59], [-4.94, 2.92, 37.59], [-3.61, 5.12, 36.27], [-7.24, 4.51, 36.27], [-3.62, 1.37, 35.34], [-7.23, 1.97, 35.34], [-7.24, 4.02, 34.02], [-3.61, 5.61, 34.03], [-3.61, 2.47, 34.04], [-7.24, 0.87, 34.03], [-4.93, 3.55, 34.04], [-5.92, 6.08, 34.04], [-2.29, 3.54, 34.04], [-1.3, 6.09, 34.04], [-7.24, 1.98, 32.72], [-3.61, 1.36, 32.72], [-7.25, 4.53, 31.8], [-3.61, 5.1, 31.81], [-3.62, 0.86, 30.53], [-7.25, 2.49, 30.51], [-7.25, 5.61, 30.45], [-3.62, 4.03, 30.46], [-1.31, 0.44, 30.38], [-2.29, 2.91, 30.4], [-5.92, 0.44, 30.37], [-4.94, 2.91, 30.4], [-3.62, 5.18, 29.26], [-7.25, 4.46, 29.25]], "largest_force_eV_per_A": 0.021}, "run_times": ["structure search with the learned potential PET-MAD and D3 (120 atoms): 281 s on 16 vCPUs (AMD EPYC).", "r²SCAN+rVV10 potentials and edges of a bulk crystal in our DFT code, 2 runs (3 to 12 atoms): 5 to 8 s each on 16 vCPUs (AMD EPYC).", "HSE06 band edges of a bulk crystal in our DFT code (3 atoms): 8 s on 16 vCPUs (AMD EPYC).", "HSE06 band edges of a bulk crystal in our DFT code (12 atoms): 52 s on 16 vCPUs (AMD EPYC).", "r²SCAN+rVV10 relaxation of a slab in our DFT code, 3 runs (48 to 120 atoms): 17 to 336 s each on 16 vCPUs (AMD EPYC, Intel Xeon).", "r²SCAN+rVV10 single point of a slab in our DFT code, 3 runs (48 to 120 atoms): 15 to 175 s each on 16 vCPUs (AMD EPYC, Intel Xeon)."]}